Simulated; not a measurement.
{"formula": "K3CmV2O8", "space_group": "P2_1/m", "property": "Bader charges", "method": {"name": "r²SCAN, with Bader's analysis of the density", "program": "our DFT code", "known_error": "In our tests on over 100 crystals, our DFT code's and VASP's mean charges of an element differed by 0.01 e in the median, and by about 0.3 e at most, in perchlorates, where our DFT code's match a calculation with all the electrons."}, "notes": ["Sites are numbered by element in the order of the structure's list, and are given only where an element's atoms differ by 0.05 e or more.", "A Bader charge is not an oxidation state: in a salt it's usually smaller, and in an alloy it also counts how the atoms share the space.", "Our own script averages the atoms' charges, and gives any maximum of the density on a bond between two like atoms of a non-metal or metalloid to those atoms.", "The values leave out spin–orbit coupling.", "The remaining notes are on the crystal's structure and ground state.", "Nearly all the compounds of Cm from which the hull is built are copies of like elements' compounds, so a missing competing phase is likelier than usual.", "In a wide-gap oxide of Ti, V, Nb, Ta, Mo or W, the gap in r²SCAN is typically 0 to 15% below the measured edge of absorption, by our tests.", "With spin–orbit coupling a gap in r²SCAN is usually too narrow, so it needn't be nearer the real one than the gap without.", "r²SCAN can choose the wrong magnetic order, or give one to a crystal that really has none."], "caution": "The crystal's structure or ground state is in some doubt; see the notes after the results.", "values": {"mean_charges_e": {"K": 0.86, "Cm": 2.21, "V": 2.21, "O": -1.15}, "charges_of_unlike_sites_e": {"O1": -1.15, "O2": -1.12, "O3": -1.16, "O4": -1.09, "O5": -1.16, "O6": -1.18}, "mean_basin_volumes_Å3": {"K": 19.0, "Cm": 17.0, "V": 7.4, "O": 16.4}}, "structure": {"cell": {"a": 7.517, "b": 5.924, "c": 9.869, "beta": 90.72}, "sites": [["K", "2e", 0.0043, 0.25, 0.1915], ["K", "2e", 0.3123, 0.25, 0.9195], ["K", "2e", 0.8647, 0.25, 0.5854], ["Cm", "2e", 0.5075, 0.25, 0.2905], ["V", "2e", 0.3086, 0.25, 0.5761], ["V", "2e", 0.7401, 0.25, 0.9124], ["O", "2e", 0.206, 0.25, 0.4207], ["O", "2e", 0.5283, 0.25, 0.54], ["O", "2e", 0.6703, 0.25, 0.0775], ["O", "2e", 0.9625, 0.25, 0.9067], ["O", "4f", 0.2539, 0.0129, 0.6669], ["O", "4f", 0.3399, 0.5123, 0.1687]], "relaxed_in": "r²SCAN", "starting_structure": "a guess, made by putting other elements into another crystal's structure, with its cell estimated from like compounds, by learned potentials and a fit to DFT's volumes"}, "ground_state": {"method": "r²SCAN", "program": "our DFT code", "energy_above_hull_meV_per_atom": 0, "magnetic_order": "antiferromagnetic", "kind_of_order_is_decided_in_this_method": false}, "notes_on_the_results": {"notes": ["The remaining notes are on the crystal's structure and ground state.", "The magnetic order is undecided, since the lowest states are too close to rank with confidence."]}, "run_times": {"this_property": ["Our DFT code, r²SCAN single point with Bader charges (28 atoms, 90 k-points, spin-polarised): 76 s on 16 vCPUs (Intel Xeon)."]}}